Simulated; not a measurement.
{"formula": "Nb3WB4", "space_group": "Pm", "property": "orbital make-up of the electronic states", "method": {"name": "r²SCAN, with Löwdin's projections of the states", "program": "our DFT code", "known_error": "In our tests on 61 crystals, our DFT code and VASP agreed within 0.05 eV on a centre and 1 point on a share nine times in ten, but another choice of orbitals often changes a share by 10 to 60% of itself, and typically moves a centre by 0.1 eV, or by 0.3 for an early metal's d and 0.7 for a metal's p."}, "notes": ["Our DFT code projects the states on free atoms' orbitals, made orthogonal by Löwdin's method, and our own script averages over energy, so counts and shares are approximate.", "A shell's centre is the mean energy of the middle 80% of its filled states, over all its element's atoms, and its marks are the means around their 10% and 90% points. Its count includes its share of the bonds, so a formally empty shell has one too.", "Energies are from the Fermi level, and states are counted down to −17 eV. A shell may have gaps between its marks, so its centre is a mean and needn't be a level. Weight in a distant band can pull a mark far out, and the centre too.", "Densities of states are of both spins, and are converged to about 5%, except beside narrow peaks and in dips. Those at the Fermi level are averaged over about 0.1 eV, so beside a steep edge they take in its tail.", "The rest of the states lies in shells that aren't named, such as most elements' outer s, or in no orbital, as between the atoms. Most metals' empty p shells aren't projected on, so their neighbours' counts and shares take in part of that weight.", "These states are calculated without spin–orbit coupling, which would split W 5d."], "structure": {"cell": {"a": 4.642, "b": 3.156, "c": 6.072, "beta": 90.57}, "sites": [["Nb", "1a", 0, 0, 0], ["Nb", "1a", 0.2557, 0, 0.497], ["Nb", "1b", 0.5004, 0.5, 0.8477], ["W", "1b", 0.755, 0.5, 0.3482], ["B", "1a", 0.4842, 0, 0.1427], ["B", "1a", 0.7746, 0, 0.6352], ["B", "1b", 0.2801, 0.5, 0.2072], ["B", "1b", 0.9775, 0.5, 0.7025]], "relaxed_in": "r²SCAN", "starting_structure": "a guess, made by putting other elements into another crystal's structure, and relaxing or resizing it with learned potentials"}, "values": {"filled_shells": {"Nb 4d": {"electrons_per_atom": 4.1, "centre_eV": -3.46, "lower_mark_eV": -7.6, "upper_mark_eV": -1.1}, "W 5d": {"electrons_per_atom": 4.8, "centre_eV": -3.69, "lower_mark_eV": -7.5, "upper_mark_eV": -1.2}, "B 2p": {"electrons_per_atom": 2.5, "centre_eV": -4.85, "lower_mark_eV": -8.9, "upper_mark_eV": -2.5}}, "states_at_the_fermi_level_per_eV_per_atom": 0.27, "mean_states_per_eV_per_atom_in_ranges_from_the_fermi_level": {"−1.5 to 0 eV": 0.23, "−0.3 to 0 eV": 0.26, "0 to 0.3 eV": 0.3, "0 to 1.5 eV": 0.43}, "shares_at_the_fermi_level_percent": {"Nb 4d": 62, "W 5d": 21, "B 2p": 14, "the rest": 3}, "states_at_the_fermi_level_per_eV_per_atom_of_its_element": {"Nb 4d": 0.45, "W 5d": 0.46, "B 2p": 0.074}}, "ground_state": {"method": "r²SCAN", "program": "our DFT code", "energy_above_hull_meV_per_atom": 0, "magnetic_order": "none"}, "notes_on_the_results": {"notes": ["Within 1.5 eV of the Fermi level the density of states, per eV and atom and averaged over about 0.1 eV, is highest (0.57) at the upper end of that range. Within 1.5 eV of the Fermi level it is lowest (0.16) at −0.65 eV."]}, "run_times": {"this_property": ["Our DFT code, r²SCAN single point with density of states (8 atoms, 528 k-points, 3,234-point k-mesh for the density of states): 29 s on 16 vCPUs (AMD EPYC)."]}}